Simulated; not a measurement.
{"formula": "Fr2NaMnH6", "space_group": "P-3m1", "property": "effective masses", "method": {"name": "r²SCAN without spin–orbit coupling or phonons, as the bare bands' conductivity masses, averaged over each edge's carriers at 300 K", "program": "The DFT code and BoltzTraP2 26.3.1"}, "notes": ["A carrier's mass is the harmonic mean over directions.", "The distance to the next band is the least at one k-point, among the states within 0.1 eV of the edge.", "The moments are held in their order, which a real crystal may have lost at 300 K. Another order, even of nearly the same energy, can halve or double a heavy mass.", "Values are capped at 50 mₑ. A heavier mass is only rough, and the interpolation's noise can make it far too light.", "The remaining notes are on the crystal's structure and ground state.", "Nearly all the compounds of Fr from which the hull is built are copies of like elements' compounds, so a missing competing phase is likelier than usual.", "r²SCAN can choose the wrong magnetic order, or give one to a crystal that really has none."], "caution": "Some of these results are doubtful; see the notes after them.", "structure": {"cell": {"a": 6.37, "c": 5.555}, "sites": [["Fr", "2d", "1/3", "2/3", 0.2764], ["Na", "1a", 0, 0, 0], ["Mn", "1b", 0, 0, 0.5], ["H", "6i", 0.125, 0.875, 0.6726]], "relaxed_in": "r²SCAN", "starting_structure": "a guess, made by putting other elements into another crystal's structure, with its cell estimated from like compounds, by learned potentials and a fit to DFT's volumes"}, "values": {"electron_mass_mₑ": 1.6, "electron_masses_by_direction_mₑ": {"in the ab plane": 1.4, "along c": 2.2}, "electron_density_of_states_mass_mₑ": 3.0, "effective_density_of_conduction_states_at_300_K_per_cm3": 1.3e+20, "distance_to_the_next_conduction_band_of_its_spin_eV": 0.18, "hole_mass_mₑ": "over 50", "hole_masses_by_direction_mₑ": {"in the ab plane": "over 50", "along c": "over 50"}, "hole_density_of_states_mass_mₑ": 19, "effective_density_of_valence_states_at_300_K_per_cm3": 2.1e+21, "distance_to_the_next_valence_band_of_its_spin_eV": 1.36}, "ground_state": {"method": "r²SCAN", "program": "dft", "energy_above_hull_meV_per_atom": 4, "magnetic_order": "antiferromagnetic"}, "notes_on_the_results": {"notes": ["Holes: 78 mₑ in the ab plane and 100 along c, with a harmonic mean of 85. Their density-of-states mass, with all bands and valleys, is 19.3 mₑ. At the edge's own wavevector, the next band of its spin lies 1.38 eV lower. Among the states within 0.1 eV of the edge, that vertical distance falls to about 1.36 eV.", "The gap of these bands, 0.82 eV, is well under HSE06's, 2.46, but HSE06 can overstate the gaps of such compounds, so either may be the nearer.", "The magnetic cell is twice as large as the crystal's primitive cell. That folds the bands, so the next band can be the same one, brought from another wavevector.", "The remaining notes are on the crystal's structure and ground state.", "Without a U, the gap in r²SCAN of a compound with moments on an open d shell can be several times too narrow."], "on_the_method": {"known_error": "We have no test on magnets or on bands as narrow as its holes', whose masses depend strongly on the functional, and whose real carriers often hop as small polarons."}}, "run_times": {"this_property": ["r²SCAN single point with band energies, 5 runs (20 atoms, 144 k-points, spin-polarised): from 20 s (bands at 28 k-points) to 1.9 min (bands at 320 k-points) on 16 vCPUs (Intel Xeon), summing to 5.3 min.", "BoltzTraP2, band interpolation and Boltzmann transport (20 atoms, 8 bands, 202 irreducible k-points): 5 s on 4 vCPUs (AMD EPYC).", "Together these used 86 vCPU-minutes."]}}